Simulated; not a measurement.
{"formula": "Fr2C2O4·H2O", "space_group": "C2/c", "property": "orbital make-up of the electronic states", "method": {"name": "r²SCAN, with Löwdin's projections of the states", "program": "our DFT code", "known_error": "In our tests on 61 crystals, our DFT code and VASP agreed within 0.05 eV on a centre and 1 point on a share nine times in ten, but another choice of orbitals often changes a share by 10 to 60% of itself, and typically moves a centre by 0.1 eV, or by 0.3 for an early metal's d and 0.7 for a metal's p."}, "notes": ["Our DFT code projects the states on free atoms' orbitals, made orthogonal by Löwdin's method, and our own script averages over energy, so counts and shares are approximate.", "A shell's centre is the mean energy of the middle 80% of its filled states, over all its element's atoms, and its marks are the means around their 10% and 90% points. Its count includes its share of the bonds, so a formally empty shell has one too.", "Energies are from the valence-band top, and states are counted down to −12 eV. A shell may have gaps between its marks, so its centre is a mean and needn't be a level. Weight in a distant band can pull a mark far out, and the centre too.", "The shares of the highest filled and the lowest empty state are means over any states that are degenerate with them. Those within 0.3 eV can differ, since a flatter band nearby can outweigh that state.", "The rest of the states lies in shells that aren't named, such as most elements' outer s, or in no orbital, as between the atoms. Most metals' empty p shells aren't projected on, so their neighbours' counts and shares take in part of that weight.", "The values leave out spin–orbit coupling.", "The remaining notes are on the crystal's structure and ground state.", "Nearly all the compounds of Fr from which the hull is built are copies of like elements' compounds, so a missing competing phase is likelier than usual.", "The gap in r²SCAN is typically 20 to 30% too narrow, by our tests."], "caution": "Some of these results are doubtful; see the notes after them.", "structure": {"cell": {"a": 9.823, "b": 7.039, "c": 11.46, "beta": 104.37}, "sites": [["Fr", "8f", 0.1343, 0.1867, 0.1291], ["H", "8f", 0.0419, 0.3744, 0.6991], ["C", "8f", 0.2346, 0.311, 0.5534], ["O", "4e", 0, 0.5442, 0.25], ["O", "8f", 0.1306, 0.2614, 0.5921], ["O", "8f", 0.1839, 0.0535, 0.4078]], "relaxed_in": "r²SCAN", "starting_structure": "a guess, made by putting other elements into another crystal's structure, with its cell estimated from like compounds, by learned potentials and a fit to DFT's volumes"}, "values": {"filled_shells": {"H 1s": {"electrons_per_atom": 0.4, "centre_eV": -7.4, "lower_mark_eV": -8.1, "upper_mark_eV": -4.1}, "C 2p": {"electrons_per_atom": 1.9, "centre_eV": -6.11, "lower_mark_eV": -10.3, "upper_mark_eV": -2.8}, "O 2p": {"electrons_per_atom": 4.8, "centre_eV": -3.15, "lower_mark_eV": -7.1, "upper_mark_eV": -0.4}}, "shares_within_0.3_eV_of_the_valence_band_top_percent": {"O 2p": 88, "C 2p": 5, "the rest": 7}, "shares_within_0.3_eV_of_the_conduction_band_bottom_percent": {"O 2p": 47, "C 2p": 46, "the rest": 7}, "shares_of_the_highest_filled_state_percent": {"O 2p": 84, "C 2p": 7, "the rest": 9}, "shares_of_the_lowest_empty_state_percent": {"C 2p": 46, "O 2p": 45, "H 1s": 1, "the rest": 9}}, "ground_state": {"method": "r²SCAN", "program": "our DFT code", "energy_above_hull_meV_per_atom": 45, "magnetic_order": "none"}, "notes_on_the_results": {"notes": ["What a shell has below the lowest energy that is counted, as in the 2s bands of N, O and F, is left out, so its count can be short. That limit may run through a band here, so the marks and centres of C 2p may depend on it."]}, "run_times": {"this_property": ["Our DFT code, r²SCAN single point with density of states (22 atoms, 75 k-points, 500-point k-mesh for the density of states): 51 s on 16 vCPUs (Intel Xeon)."]}}